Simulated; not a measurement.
{"material": "P6/mmm MgB₂(10-10) on C2/m MgV₂O₆(001)", "family": "metals on semiconductors and insulators", "design": {"substrate": "MgV2O6", "film": "MgB2", "fit": 1}, "method": "One abrupt interface between two stoichiometric slabs in vacuum, at 0 K, with the film strained to the substrate. Indices are on the axes of each space group's standard setting. Each crystal was relaxed beforehand in r²SCAN+rVV10 in VASP. The learned potential PET-MAD ranked its faces and endings, and with D3 chose the arrangement, and but for magnetic metals and some other magnets set the film's thinning and inner displacements and each slab's far face, which DFT holds as they are. r²SCAN+rVV10 in our DFT code (PAW, 480 eV, dipole correction) relaxed up to 6 Å on each side of the interface, and the same atoms of each slab alone, for up to three pairs of endings. The values are those of the pair with the highest work of separation less the cost of its two cuts, which is the potential's less what the bare slabs gain in DFT. Band edges are those of the unstrained bulk crystals in HSE06, plus any spin–orbit shift from r²SCAN in VASP, lined up by the atoms' potentials in each slab's middle, and followed to the interface along any field there.", "check_against_measurements": {"summary": "The barriers were compared with published measurements on 249 pairs, whatever face was measured and with a pair's two barriers related by its measured gap, and were 0.45 eV off for electrons and 0.53 for holes (root mean square), with the largest misses on wide gaps. Their differences between two substrates under one metal beat predicting none, though for electrons only narrowly without the gaps of over 5 eV, but those between two metals on one substrate didn't: they were 0.44 eV off against 0.38, though 70% of those measured at 0.2 eV or more had the right sign. The works were compared with those of 62 pairs, mostly from liquid drops on ceramics or glass and then raised by 28% (the median by which the solid metals' calculated surface energies exceed their liquids' measured surface tensions), and were 0.76 J/m² too high on average, most of all on nitrides, SiC and diamond, and their differences were worse than predicting none (1.04 against 0.54 J/m²). The dipole is unchecked. Where two metals' barriers were calculated to differ by 0.65 eV or more, the measured difference was typically a third of that, so a ranking of metals is the calculation's, and may not hold in real contacts. The 25 electron barriers that were calculated at 0.6 eV or less, with 1.5 eV or more for holes, were 0.5 eV too low on average. About a fifth of the library was added after this comparison: most of its magnets, ordered alloys and semimetals, every crystal of over 24 atoms, and those with Pr, Nd or a noble gas. Eleven electron barriers with those metals, seven of them Cr's, were then 0.77 eV off, or 0.43 without Cr on BN, which was 2.2 eV too low. Three more were stopped unfinished.", "properties": {"electron barrier": {"bar": "missed, with an error in a change of substrate of 0.63 eV, against a bar of 0.40 and 1.31 for predicting no change", "least_change_taken_as_resolved": "0.65 eV"}, "hole barrier": {"bar": "missed, with an error in a change of substrate of 0.80 eV, against a bar of 0.40 and 1.71 for predicting no change", "least_change_taken_as_resolved": "0.8 eV"}}, "failed": {"a barrier's change between two metals on one substrate": "an error of 0.44 eV, against a bar of 0.40 and 0.38 for predicting no change", "work of separation": "an error in a change of 1.04 J/m², against a bar of 0.45 and 0.54 for predicting no change"}}, "known_limit": "Against measurements of liquid metals on crystals with a gap, this method's works of separation did worse than predicting no change. They are those of ideal, clean faces, and can be many times the measured ones, above all on diamond, SiC and nitrides. Our DFT code often warns that a k-mesh, which is shifted off Γ, lacks the crystal's symmetry. For 107 bulk crystals with that warning, the HSE06 gaps were within 0.1 eV of VASP's. Its effect on the slabs is untested.", "warnings": ["Nothing tests how far the two crystals would react in time, or whether this interface could be grown. Other faces, endings or oxygen contents can give very different values."], "substrate": {"formula": "MgV2O6", "space_group": "C2/m", "lattice_lengths_A": [9.242, 3.469, 6.634], "face": "(001)", "cells_in_the_ending": 1, "outer_planes_before_relaxing": "O, V at 0.5 Å, O at 0.9 Å, O at 2.0 Å", "on_the_relaxed_bare_face": "each element's outermost atom lies at a depth of 0.0 Å for O, 0.6 Å for V and 2.8 Å for Mg", "hse06_gap_eV": 3.98, "r2scan_rvv10_gap_without_spin_orbit_coupling_eV": 2.85, "spin_orbit_coupling_included": false, "bare_ionisation_energy_eV": 8.02, "bare_electron_affinity_eV": 4.04}, "film": {"formula": "MgB2", "space_group": "P6/mmm", "lattice_lengths_A": [3.068, 3.068, 3.491], "face": "(10-10)", "cells_in_the_ending": 1, "outer_planes_before_relaxing": "B, B at 0.9 Å, Mg at 1.8 Å, B at 2.7 Å", "on_the_relaxed_bare_face": "each element's outermost atom lies at a depth of 0.0 Å for B and 1.5 Å for Mg", "note": "The lattice lengths are the unstrained crystal's, and the bare levels the strained film's.", "bare_work_function_eV": 4.71}, "fit": "3 cells of MgB₂(10-10) on 2 of MgV₂O₆(001), with [0001] along [010], in 32.1 Å² and 99 atoms; the film is strained by +0.4% and −0.7% in the plane and +0.0% along its normal", "values": {"electron_barrier_eV": 0.52, "hole_barrier_eV": 3.46, "work_of_separation_J_per_m2": 2.0, "shortest_distance_across_A": 1.4, "interface_dipole_eV": 0.15}, "standard_errors": {}, "definitions": {"electron_barrier_eV": "The substrate's conduction edge less the Fermi level.", "hole_barrier_eV": "The Fermi level less the substrate's valence edge.", "work_of_separation_J_per_m2": "The energy to part the interface into two relaxed slabs, with the film still strained.", "shortest_distance_across_A": "The shortest distance between an atom of the substrate and one of the film.", "interface_dipole_eV": "How far joining raises the film's levels against the substrate's, from where a common vacuum level puts them."}, "search": ["the learned potential PET-MAD, with D3's dispersion, relaxed 32 placings of 2 pairs of endings, and has a work of separation of 2.55 J/m² for this one", "MgV₂O₆ ends, before relaxing and in one cell of its face, in O, V at 0.5 Å, O at 0.9 Å, O at 2.0 Å", "MgB₂ ends, before relaxing and in one cell of its face, in B, B at 0.9 Å, Mg at 1.8 Å, B at 2.7 Å"], "other_endings": ["in the same DFT with MgB₂ ending in Mg, B at 0.9 Å, B at 1.8 Å, Mg at 2.7 Å, which ranks 0.81 J/m² behind: electron barrier 0.55 eV, hole barrier 3.43 eV, dipole −0.63 eV and work of separation 1.21 J/m², with a bare work function of 3.96 eV for MgB₂ and Mg–O nearest across (its joined cell's furthest atom, of Mg, moved 0.55 Å)"], "bonding": "shortest distance across 1.40 Å (B–O, the film's atom first); contacts within 1.17 times their covalent radii and 0.7 Å of both atoms' shortest: B–O 9.4 per nm² at 1.40–1.45 Å, B–V 3.1 per nm² at 2.52 Å", "structure": {"cell_A": [[3.469, 0.0, 0.0], [0.0, 9.242, 0.0], [0.0, 0.0, 44.8]], "symbols": "O V O O Mg O O V O O V O O Mg O O V O O V O O Mg O O V O O V O O Mg O O V O O V O O Mg O O V O O V O O Mg O O V O Mg B B Mg B B Mg B B Mg B B Mg B B Mg B B Mg B B Mg B B Mg B B Mg B B Mg B B Mg B B Mg B B Mg B B Mg B B", "substrate_atoms": 54, "positions_from_the_learned_potential_A": [[1.74, 1.05, 6.73], [0.0, 1.29, 7.38], [0.0, 2.84, 7.86], [0.0, 0.37, 8.78], [3.47, 3.94, 9.54], [1.74, 2.8, 10.25], [1.74, 0.35, 11.29], [1.74, 1.97, 11.69], [0.0, 2.22, 12.24], [1.73, 3.66, 12.99], [0.0, 3.93, 13.52], [1.73, 0.94, 13.92], [0.0, 3.1, 14.98], [1.73, 1.96, 15.65], [0.0, 0.83, 16.32], [1.73, 2.99, 17.39], [1.73, 4.62, 17.78], [1.73, 0.26, 18.32], [3.47, 1.7, 19.06], [1.73, 1.96, 19.57], [1.74, 3.58, 19.97], [1.73, 1.19, 21.08], [3.45, 0.08, 21.7], [0.07, 3.5, 22.65], [3.21, 1.29, 24.45], [0.1, 3.06, 24.28], [1.83, 3.72, 24.74], [0.0, 5.67, 6.73], [1.74, 5.91, 7.38], [1.74, 7.46, 7.86], [1.74, 4.99, 8.78], [1.73, 8.56, 9.54], [0.0, 7.42, 10.25], [0.0, 4.98, 11.29], [0.0, 6.6, 11.69], [1.73, 6.85, 12.24], [3.47, 8.28, 12.99], [1.73, 8.55, 13.52], [3.47, 5.56, 13.92], [1.73, 7.72, 14.98], [0.0, 6.58, 15.65], [1.73, 5.45, 16.32], [0.0, 7.61, 17.39], [0.0, 9.24, 17.78], [0.0, 4.88, 18.32], [1.73, 6.32, 19.06], [3.47, 6.56, 19.61], [3.47, 8.17, 20.08], [0.0, 5.66, 21.01], [1.75, 4.56, 21.7], [1.72, 8.51, 22.67], [1.74, 5.82, 23.21], [1.72, 7.3, 23.87], [3.46, 7.44, 24.56], [1.09, 4.25, 38.07], [2.82, 5.79, 37.14], [2.82, 4.25, 36.37], [1.09, 5.79, 35.43], [2.82, 4.25, 34.57], [2.82, 2.71, 33.72], [1.09, 4.25, 32.83], [2.82, 5.79, 31.95], [2.82, 4.25, 31.06], [1.08, 5.8, 30.19], [2.81, 4.25, 29.32], [2.86, 2.7, 28.46], [1.03, 4.26, 27.58], [2.73, 5.78, 26.61], [2.6, 4.18, 25.91], [1.09, 7.33, 38.07], [2.82, 8.87, 37.14], [2.82, 7.33, 36.37], [1.09, 8.88, 35.43], [2.82, 7.33, 34.57], [2.82, 5.79, 33.72], [1.09, 7.33, 32.83], [2.82, 8.87, 31.95], [2.82, 7.33, 31.06], [1.09, 8.87, 30.19], [2.82, 7.33, 29.29], [2.78, 5.79, 28.39], [1.1, 7.35, 27.53], [2.86, 8.89, 26.68], [2.89, 7.36, 25.91], [1.09, 1.17, 38.07], [2.82, 2.71, 37.14], [2.82, 1.17, 36.37], [1.09, 2.71, 35.43], [2.82, 1.17, 34.57], [2.82, 8.87, 33.72], [1.09, 1.17, 32.83], [2.82, 2.71, 31.95], [2.82, 1.17, 31.06], [1.1, 2.71, 30.21], [2.85, 1.17, 29.33], [2.82, 8.89, 28.42], [1.15, 1.18, 27.57], [2.89, 2.69, 26.75], [2.98, 1.19, 25.84]], "relaxed_positions_A": [[1.74, 1.05, 6.73], [0.0, 1.29, 7.38], [0.0, 2.84, 7.86], [0.0, 0.37, 8.78], [3.47, 3.94, 9.54], [1.74, 2.8, 10.25], [1.74, 0.35, 11.29], [1.74, 1.97, 11.69], [0.0, 2.22, 12.24], [1.73, 3.66, 12.99], [0.0, 3.93, 13.52], [1.73, 0.94, 13.92], [0.0, 3.1, 14.98], [1.73, 1.96, 15.65], [0.0, 0.83, 16.32], [1.73, 2.99, 17.39], [1.73, 4.62, 17.78], [1.73, 0.26, 18.32], [3.47, 1.7, 19.06], [1.73, 1.97, 19.58], [1.74, 3.6, 19.97], [1.73, 1.21, 21.08], [3.43, 0.08, 21.74], [0.04, 3.49, 22.66], [3.24, 1.22, 24.41], [0.08, 3.01, 24.29], [1.81, 3.73, 24.73], [0.0, 5.67, 6.73], [1.74, 5.91, 7.38], [1.74, 7.46, 7.86], [1.74, 4.99, 8.78], [1.73, 8.56, 9.54], [0.0, 7.42, 10.25], [0.0, 4.98, 11.29], [0.0, 6.6, 11.69], [1.73, 6.85, 12.24], [3.47, 8.28, 12.99], [1.73, 8.55, 13.52], [3.47, 5.56, 13.92], [1.73, 7.72, 14.98], [0.0, 6.58, 15.65], [1.73, 5.45, 16.32], [0.0, 7.61, 17.39], [0.0, 9.24, 17.78], [0.0, 4.88, 18.32], [1.73, 6.32, 19.06], [3.47, 6.56, 19.62], [3.46, 8.17, 20.09], [-0.0, 5.65, 21.01], [1.77, 4.49, 21.75], [1.68, 8.51, 22.65], [1.7, 5.81, 23.18], [1.69, 7.29, 23.84], [3.42, 7.43, 24.53], [1.12, 4.28, 38.1], [2.85, 5.82, 37.18], [2.85, 4.28, 36.41], [1.12, 5.82, 35.47], [2.85, 4.28, 34.61], [2.85, 2.74, 33.76], [1.12, 4.28, 32.87], [2.85, 5.82, 31.99], [2.85, 4.28, 31.1], [1.11, 5.81, 30.21], [2.84, 4.24, 29.33], [2.9, 2.74, 28.41], [1.06, 4.27, 27.57], [2.74, 5.75, 26.64], [2.61, 4.19, 25.84], [1.12, 7.36, 38.1], [2.85, 8.9, 37.18], [2.85, 7.36, 36.41], [1.12, 8.9, 35.47], [2.85, 7.36, 34.61], [2.85, 5.82, 33.76], [1.12, 7.36, 32.87], [2.85, 8.9, 31.99], [2.85, 7.36, 31.1], [1.12, 8.87, 30.22], [2.86, 7.32, 29.32], [2.82, 5.81, 28.39], [1.12, 7.34, 27.51], [2.9, 8.87, 26.71], [2.9, 7.36, 25.88], [1.12, 1.2, 38.1], [2.85, 2.74, 37.18], [2.85, 1.2, 36.41], [1.12, 2.74, 35.47], [2.85, 1.2, 34.61], [2.85, 8.9, 33.76], [1.12, 1.2, 32.87], [2.85, 2.74, 31.99], [2.85, 1.2, 31.1], [1.12, 2.73, 30.23], [2.85, 1.15, 29.35], [2.85, 8.91, 28.42], [1.19, 1.16, 27.55], [2.96, 2.65, 26.71], [3.04, 1.15, 25.79]], "largest_force_eV_per_A": 0.056}, "run_times": ["structure search with the learned potential PET-MAD and D3 (99 atoms): 200 s on 16 vCPUs (AMD EPYC).", "r²SCAN+rVV10 potentials and edges of a bulk crystal in our DFT code (9 atoms): 6 s on 16 vCPUs (AMD EPYC).", "HSE06 band edges of a bulk crystal in our DFT code (9 atoms): 11 s on 16 vCPUs (Intel Xeon).", "r²SCAN+rVV10 relaxation of a slab in our DFT code, 5 runs (45 to 99 atoms): 56 to 578 s each on 16 vCPUs (Intel Xeon).", "r²SCAN+rVV10 single point of a slab in our DFT code, 5 runs (45 to 99 atoms): 22 to 391 s each on 16 vCPUs (Intel Xeon)."]}